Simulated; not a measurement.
{"subject": "Segregation of P to the Σ5 (210)[001] symmetric tilt boundary of Ir (fcc)", "series": ["Guests at the Σ5 (210)[001] symmetric tilt boundary of Ir (fcc), in which the guest changes", "P at the grain boundaries of Ir (fcc), in which the boundary changes", "P at the Σ5 (210)[001] symmetric tilt boundary of fcc metals, in which the host changes"], "method": "Plane-wave PAW r²SCAN, at a cutoff of 570 eV, with no spin–orbit coupling, zero-point energy or entropy. The periodic cell has 150 sites and one guest for every 0.83 nm² of the boundary, 8.6 Å from its images. Its size is fixed, and its second boundary, whose atoms are held, is 13.3 Å away. The learned potential PET-MAD proposed forms at the boundary from 62 starts. r²SCAN relaxed 10 of those forms, mostly the likeliest to be lowest. The perfect crystal, in a cell of 108 sites, was searched likewise. The starts had the guest both on sites and in holes, and an atom that it replaces goes to the perfect crystal. The boundary has more symmetry than the whole cell, so some of the forms that were relaxed may be near copies. Only the lowest of any that match is listed. A guest beside a vacancy wasn't tried, and a large one may lie lower there. Relaxations ran to 0.015 eV/Å, looser than the program's default, on 5 k-points with a Gaussian smearing of 0.25 eV. Each energy is a single point on 25 k-points, at a smearing of 0.15 eV, with a search for lower electronic states, extrapolated to no smearing. In those the program solves a few k-points and interpolates to the rest, which isn't its default, and the search's trials take a coarser mesh. The other cells' meshes are about as dense. The other methods are such single points on r²SCAN's lowest structures, scaled to their own volume of Ir: PBEsol (330 eV, lengths × 0.9959) and RPBE (330 eV, lengths × 1.011). Neighbours are an element's atoms up to 1.25 times as far as its nearest. A segregation energy is a form's energy less that of the guest's lowest form in the perfect crystal, so a negative one means that the boundary binds it. Whether the guest would dissolve or precipitate isn't tested.", "known_errors": "In our tests on 14 cases in metals, twice the area moved the lowest segregation energy by 0.04 eV on average (6% of the mean size, and at most 0.20 eV), and the change in the work of separation by 0.05 eV on average (5% of the mean size, and at most 0.39 eV). Harder searches on other potentials found a form over 0.05 eV lower, in the bulk or at the boundary, in none of 40 random cases, and on the faces in 1 of 40.", "lab_check": "This sort missed its lab check, of segregation energies in metals. Differences between guests' enthalpies in one metal were off by 0.43 eV, or 139% of their measured size. The median of three of our higher-energy boundaries stood for a polycrystal. Ours is the lowest site's energy at 0 K, while a measurement is made hot, and averages over many sites.", "clean_boundary": {"method": "r²SCAN", "crystal": "fcc", "sigma": 5, "disorientation_deg": 36.87, "energy_J_m2": 1.634, "excess_volume_A": 0.4, "work_of_separation_J_m2": 5.07, "roomiest_hole_radius_A": 2.25, "roomiest_hole_radius_in_the_bulk_A": 1.92, "repeat_in_coincidence_cells": 1, "found_by": "A search of 5,099 trials on interatomic potentials, ranked by the learned PET-MAD, varied the grains' slide, the boundary's number of atoms and its repeat, at the crystal's composition. r²SCAN relaxed the lowest candidates, and this is the lowest of those that ended soundly, or the simplest that ties with it."}, "in_the_perfect_crystal": [{"form": "in place of Ir", "r²SCAN": {"site_without_the_guest": {"neighbours": "12 Ir at a mean 2.72 Å", "Voronoi_volume_A3": 14.2}, "guest_off_that_site_A": 0.43, "guest_to_neighbours_A": {"Ir": [2.42, 2.43, 2.44, 2.45, 2.72, 2.74, 2.75, 2.76]}, "guest_Voronoi_volume_A3": 14.0, "largest_move_of_the_host_A": 0.03, "guest_Bader_charge_e": 0.17}}, {"form": "interstitial", "r²SCAN": {"nearest_site_of_the_clean_cell_A": 1.92, "guest_to_neighbours_A": {"Ir": [2.18, 2.18, 2.18, 2.18, 2.18, 2.18]}, "guest_Voronoi_volume_A3": 10.3, "largest_move_of_the_host_A": 0.26, "guest_Bader_charge_e": 0.82, "above_the_lowest_eV": 1.87}}], "at_the_boundary": [{"form": "in place of Ir, 1.2 Å from the plane", "r²SCAN": {"site_without_the_guest": {"neighbours": "10 Ir at a mean 2.69 Å", "Voronoi_volume_A3": 15.0}, "guest_off_that_site_A": 0.48, "guest_to_neighbours_A": {"Ir": [2.29, 2.39, 2.39, 2.42, 2.49, 2.64, 2.64]}, "guest_Voronoi_volume_A3": 14.0, "largest_move_of_the_host_A": 0.26, "guest_Bader_charge_e": 0.22, "segregation_energy_eV": -2.19}}, {"form": "interstitial, on the plane", "r²SCAN": {"nearest_site_of_the_clean_cell_A": 1.92, "guest_to_neighbours_A": {"Ir": [2.22, 2.22, 2.26, 2.26, 2.31, 2.32]}, "guest_Voronoi_volume_A3": 12.2, "largest_move_of_the_host_A": 0.34, "guest_Bader_charge_e": 0.48, "segregation_energy_eV": -2.01}}, {"form": "interstitial, on the plane", "r²SCAN": {"nearest_site_of_the_clean_cell_A": 2.19, "guest_to_neighbours_A": {"Ir": [2.24, 2.25, 2.34, 2.42, 2.42, 2.44, 2.44]}, "guest_Voronoi_volume_A3": 11.7, "largest_move_of_the_host_A": 0.15, "guest_Bader_charge_e": 0.25, "segregation_energy_eV": -1.99}}, {"form": "in place of Ir, 0.6 Å from the plane", "r²SCAN": {"site_without_the_guest": {"neighbours": "11 Ir at a mean 2.74 Å", "Voronoi_volume_A3": 15.5}, "guest_off_that_site_A": 1.27, "guest_to_neighbours_A": {"Ir": [2.37, 2.37, 2.4, 2.42, 2.49, 2.5]}, "guest_Voronoi_volume_A3": 15.0, "largest_move_of_the_host_A": 0.3, "guest_Bader_charge_e": 0.21, "segregation_energy_eV": -1.55}}, {"form": "in place of Ir, on the plane (the roomiest site)", "r²SCAN": {"site_without_the_guest": {"neighbours": "12 Ir at a mean 2.85 Å", "Voronoi_volume_A3": 16.9}, "guest_off_that_site_A": 0.81, "guest_to_neighbours_A": {"Ir": [2.34, 2.34, 2.4, 2.41]}, "guest_Voronoi_volume_A3": 16.9, "largest_move_of_the_host_A": 0.07, "guest_Bader_charge_e": 0.19, "segregation_energy_eV": -0.81}}, {"form": "in place of Ir, 3.6 Å from the plane (the tightest site)", "r²SCAN": {"site_without_the_guest": {"neighbours": "12 Ir at a mean 2.72 Å", "Voronoi_volume_A3": 14.2}, "guest_off_that_site_A": 0.38, "guest_to_neighbours_A": {"Ir": [2.43, 2.43, 2.44, 2.48, 2.66, 2.66, 2.74, 2.83, 2.83]}, "guest_Voronoi_volume_A3": 13.9, "largest_move_of_the_host_A": 0.24, "guest_Bader_charge_e": 0.14, "segregation_energy_eV": -0.31}}], "lowest_form": {"segregation_energy_eV": {"r²SCAN": -2.19, "PBEsol": -2.13, "RPBE": -1.97}, "agreement": "The methods agree on the sign. In r²SCAN, PBEsol and RPBE the boundary binds the guest. They span 0.22 eV, or 10% of the largest."}, "cohesion": {"method": "The cell is parted at the weakest cut that was found for the clean boundary (others may be as weak) by 13 Å of vacuum, with a dipole correction, and relaxed. The change in the work of separation is the guest's energy on the faces less that in its lowest form at the boundary (Rice and Wang's measure), so a positive one strengthens it and a negative one embrittles it. This is ideal brittle parting, with no plasticity, and it matters only as far as the guest gathers there. r²SCAN relaxed 3 of the potential's forms on the faces. Some places that would also draw an added Ir atom out of the perfect crystal aren't counted for an added guest.", "lab_check": "This sort passed its lab check, of the sign of a guest's effect on cohesion in metals. Most of those measurements are loose, and the size of the change is unchecked.", "doubts": ["Some of these results are doubtful; see the notes after them."], "with_the_guest_in_its_lowest_form_on_or_just_under_either_face": {"form": "added, 1.2 Å beyond the outermost plane of a face", "r²SCAN": {"guest_to_neighbours_A": {"Ir": [2.25, 2.26, 2.33]}, "largest_move_of_the_host_A": 0.1, "guest_Bader_charge_e": 0.14, "change_in_work_function_eV": 0.11, "segregation_energy_eV": -4.16}, "change_in_work_of_separation_eV_per_guest": {"r²SCAN": -1.97, "PBEsol": -1.8, "RPBE": -1.84}, "at_this_coverage": {"r²SCAN": {"J_m2": -0.38, "percent_of_the_clean_work": -7.5}}, "agreement": "The methods agree on the sign. In r²SCAN, PBEsol and RPBE it lowers the work of separation of the boundary. They span 0.17 eV, or 9% of the largest."}, "with_the_guest_left_where_that_cut_finds_it": {"form": "in place of Ir, 0.2 Å beneath the outermost plane of a face", "r²SCAN": {"site_without_the_guest": {"neighbours": "6 Ir at a mean 2.63 Å"}, "guest_to_neighbours_A": {"Ir": [2.38, 2.38, 2.43, 2.5, 2.8, 2.81]}, "largest_move_of_the_host_A": 0.06, "guest_Bader_charge_e": 0.05, "change_in_work_function_eV": 0.01, "segregation_energy_eV": -3.7}, "change_in_work_of_separation_eV_per_guest": {"r²SCAN": -1.51, "PBEsol": -1.49, "RPBE": -1.4}, "at_this_coverage": {"r²SCAN": {"J_m2": -0.29, "percent_of_the_clean_work": -5.8}}, "agreement": "The methods agree on the sign. In r²SCAN, PBEsol and RPBE it lowers the work of this parting, which isn't the easiest. They span 0.11 eV, or 7% of the largest."}, "notes_on_the_results": {"doubts": ["So its faces are metastable, and the value of a guest that disturbs them is unsure by up to about 0.5 eV."]}}, "structure": {"about": "The lowest form at the boundary, relaxed in r²SCAN, in Å, from the guest outwards. The boundary is normal to z.", "cell": [[9.612, 4.299, 0.0], [0.0, 8.598, 0.0], [0.0, 0.0, 26.601]], "atoms": "P 0.00 0.00 0.00; Ir 0.00 -0.55 2.22; Ir -1.93 1.29 -0.57; Ir 1.93 1.29 -0.57; Ir 0.00 0.46 -2.37; Ir 0.00 2.11 1.33; Ir -1.85 -1.30 -1.37; Ir 1.85 -1.30 -1.37; Ir 0.00 -3.07 -0.61; Ir -1.96 -2.28 1.31; Ir 1.96 -2.28 1.31; Ir 0.00 3.04 -1.51; Ir 0.00 -2.14 -3.17; Ir -1.93 1.24 3.13; Ir -3.85 -0.47 0.08; Ir 1.94 1.24 3.13; Ir 3.85 -0.47 0.08; Ir 1.95 3.85 0.07; Ir -1.93 2.16 -3.21; Ir 1.93 2.16 -3.21; Ir 0.00 -3.05 3.12; Ir -1.91 -0.42 -4.06; Ir 1.92 -0.42 -4.06; Ir -3.83 0.46 -2.38; Ir 3.83 0.46 -2.38; Ir 3.86 2.07 1.28; Ir -3.86 2.07 1.28; Ir -3.85 -0.51 2.48; Ir 3.85 -0.51 2.48; Ir 1.91 -1.34 3.99; Ir -1.91 -1.34 4.00; Ir 0.00 0.38 4.87; Ir 1.93 3.78 2.48; Ir -1.92 -3.83 -2.40; Ir -3.85 -3.00 -0.59; Ir 0.00 2.95 4.04; Ir -1.95 -4.75 0.07; Ir 3.86 3.03 -1.52; Ir 0.00 1.30 -4.98; Ir -3.84 -2.14 -3.20; Ir 3.84 -2.14 -3.21; Ir 0.00 3.88 -4.08; Ir 1.93 4.76 -2.40; Ir -1.93 -4.82 2.48; Ir -3.85 -3.06 3.14; Ir 0.00 -1.29 -5.75; Ir -1.92 -3.00 -4.98; Ir 1.92 -3.00 -4.98; Ir 0.00 -2.19 5.73; Ir -3.84 0.41 4.94; Ir 3.85 0.41 4.94; Ir 3.85 2.97 4.05; Ir -1.92 2.10 5.74; Ir 1.92 2.10 5.74; Ir -3.85 1.30 -4.97; Ir 3.86 1.30 -4.97; Ir -1.92 -3.90 4.94; Ir -1.92 3.01 -5.76; Ir 1.93 3.01 -5.76; Ir 3.85 5.59 -0.60; Ir 3.85 3.89 -4.08; Ir -1.92 -0.47 6.61; Ir 1.92 -0.47 6.61; Ir -1.93 0.42 -6.65; Ir 1.93 0.42 -6.66; Ir -3.86 -5.57 -1.52; Ir -3.84 -1.29 -5.76; Ir 3.84 -1.29 -5.76; Ir 1.92 4.70 4.94; Ir -3.83 -2.19 5.74; Ir 3.83 -2.19 5.74; Ir -3.84 -4.71 -4.08; Ir 3.85 5.54 3.14; Ir 0.00 1.24 7.50; Ir 0.00 3.83 6.62; Ir 0.00 -3.88 -6.66; Ir 0.00 2.14 -7.53; Ir -3.85 -5.63 4.05; Ir -1.92 -2.16 -7.54; Ir 1.92 -2.16 -7.54; Ir -1.92 -3.05 7.52; Ir 1.92 -3.05 7.52; Ir 0.00 -0.46 -8.35; Ir 0.00 -1.34 8.30; Ir -3.85 1.25 7.52; Ir 3.85 1.25 7.52; Ir 3.85 3.83 6.62; Ir -3.84 -3.88 -6.67; Ir -3.84 2.14 -7.54; Ir 3.85 2.14 -7.54; Ir -1.92 2.95 8.30; Ir 1.92 2.95 8.30; Ir -3.84 -4.77 6.62; Ir 3.85 4.72 -6.67; Ir -3.84 -0.46 -8.35; Ir 3.85 -0.46 -8.35; Ir -3.84 -1.34 8.30; Ir 3.84 -1.34 8.30; Ir 1.92 3.84 -8.35; Ir -1.92 0.38 9.20; Ir 1.92 0.37 9.20; Ir -1.92 1.28 -9.24; Ir 1.92 1.28 -9.24; Ir 0.00 -3.02 -9.25; Ir -1.92 -4.76 -8.35; Ir 0.00 -3.92 9.21; Ir 0.00 2.10 10.07; Ir -1.92 -1.31 -10.16; Ir 1.92 -1.31 -10.16; Ir -3.84 -3.02 -9.25; Ir -1.92 -2.20 10.08; Ir 1.92 -2.20 10.08; Ir 0.00 2.99 -10.16; Ir -3.84 -3.92 9.21; Ir 0.00 0.45 -10.83; Ir 0.00 -0.50 10.89; Ir -3.84 2.10 10.08; Ir 3.85 2.10 10.08; Ir 3.84 4.67 9.21; Ir 3.85 2.99 -10.16; Ir 3.85 5.58 -9.25; Ir -3.84 0.45 -10.83; Ir 3.85 0.45 -10.83; Ir -3.84 -0.49 10.89; Ir 3.85 -0.49 10.89; Ir -1.92 -3.85 -10.83; Ir 1.92 3.80 10.89; Ir 1.92 4.75 -10.83; Ir 1.92 1.25 11.78; Ir -1.92 1.25 11.78; Ir -1.92 -4.80 10.89; Ir 0.00 -3.05 11.79; Ir 0.00 -2.12 -12.02; Ir -3.84 -5.61 -10.16; Ir -1.92 2.18 -12.02; Ir 1.92 2.18 -12.02; Ir -3.84 -3.05 11.79; Ir -3.84 -2.12 -12.02; Ir 3.85 -2.12 -12.02; Ir -1.92 -1.33 12.70; Ir 1.92 -1.33 12.70; Ir 0.00 2.97 12.70; Ir 0.00 0.42 -13.23; Ir 3.85 5.55 11.79; Ir 3.85 2.97 12.70; Ir -3.84 0.42 -13.23; Ir 3.85 0.42 -13.23; Ir -1.92 -3.87 -13.23; Ir 1.92 4.72 -13.23; Ir -3.84 -5.63 12.70"}, "run_times": ["relaxations with the learned potential PET-MAD, which propose the guest's sites, 3 runs (108 to 150 atoms): 138 to 332 s each on 16 vCPUs (AMD EPYC, Intel Xeon).", "r²SCAN relaxation, 3 runs (108 to 109 atoms): 135 to 470 s each on 8 vCPUs (AMD EPYC).", "r²SCAN single point, with a search for lower electronic states, in the DFT code, 2 runs (108 to 150 atoms): 302 to 1,207 s each on 16 vCPUs (AMD EPYC).", "r²SCAN single point, with a search for lower electronic states, in the DFT code, 12 runs (108 to 151 atoms): 38 to 123 s each on one H200.", "PBEsol stresses of the perfect crystal, for its lattice, in the DFT code (1 atoms): 5 s on 16 vCPUs (AMD EPYC).", "PBEsol single point, with a search for lower electronic states, in the DFT code, 2 runs (108 atoms): 139 to 197 s each on 8 vCPUs (AMD EPYC).", "RPBE stresses of the perfect crystal, for its lattice, in the DFT code (1 atoms): 5 s on 16 vCPUs (AMD EPYC).", "RPBE single point, with a search for lower electronic states, in the DFT code, 2 runs (108 atoms): 145 to 190 s each on 8 vCPUs (AMD EPYC).", "r²SCAN relaxation, 11 runs (150 to 151 atoms): 16 to 27 s each on one H200.", "r²SCAN relaxation, 3 runs (150 atoms): 18 to 20 s each on one H100.", "r²SCAN relaxation, 4 runs (150 atoms): 372 to 446 s each on 16 vCPUs (AMD EPYC, Intel Xeon).", "PBEsol single point, with a search for lower electronic states, in the DFT code, 3 runs (150 to 151 atoms): 31 to 34 s each on one H200.", "PBEsol single point, with a search for lower electronic states, in the DFT code, 2 runs (150 atoms): 548 to 561 s each on 16 vCPUs (AMD EPYC).", "RPBE single point, with a search for lower electronic states, in the DFT code, 2 runs (150 atoms): 26 to 37 s each on one H200.", "RPBE single point, with a search for lower electronic states, in the DFT code, 2 runs (150 atoms): 440 to 690 s each on 16 vCPUs (AMD EPYC).", "r²SCAN single point, with a search for lower electronic states, in the DFT code (150 atoms): 130 s on one H100.", "RPBE single point, with a search for lower electronic states, in the DFT code (151 atoms): 38 s on one H100."]}